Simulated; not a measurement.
{"material": "R-3 CaPdF₆(01-12) on P3₁21 GeO₂(10-10)", "family": "junctions of semiconductors and insulators", "design": {"substrate": "GeO2 P3_121", "film": "CaPdF6", "fit": 1}, "method": "One abrupt interface between two stoichiometric slabs in vacuum, at 0 K, with the film strained to the substrate. Indices are on the axes of each space group's standard setting. Each crystal was relaxed beforehand in r²SCAN+rVV10 in VASP. The learned potential PET-MAD ranked its faces and endings, and with D3 chose the arrangement, and but for magnetic metals and some other magnets set the film's thinning and inner displacements and each slab's far face, which DFT holds as they are. r²SCAN+rVV10 in our DFT code (PAW, 480 eV, dipole correction) relaxed up to 6 Å on each side of the interface, and the same atoms of each slab alone, for up to three pairs of endings. The values are those of the pair whose joined cell has the lowest energy in that DFT, once their unlike far faces are allowed for. The joined cells have the same atoms, and what one far face costs more than another is taken from single points of the same method, on slabs as wide as one repeat of the ending, which have those far faces, as the potential relaxed them, under the same top. Band edges are those of the unstrained bulk crystals in HSE06, plus any spin–orbit shift, lined up by the atoms' potentials in each slab's middle, and followed to the interface along any field there. The spin–orbit shifts of GeO₂ and CaPdF₆ are from r²SCAN in VASP.", "check_against_measurements": {"summary": "The valence offsets were compared with published measurements on 103 pairs, whatever face was measured, and the conduction offsets on 40, many of them derived from measured gaps. They were 0.91 and 0.93 eV off (root mean square). Half of the valence offsets were within 0.38 eV, but 19 missed by over 1 eV, and the worst by 3.9 eV. Sorted afterwards, those with a face that is said to be made neutral by a partly filled plane, or with a warning of a field, did no better than predicting no change, and those with a gap of over 6 eV were about 1.2 eV off. The work and the dipole are unchecked. About a fifth of the library was added after this comparison: most of its magnets, ordered alloys and semimetals, every crystal of over 24 atoms, and those with Pr, Nd or a noble gas.", "properties": {"valence offset": {"bar": "missed, with a mean error in a change of 0.92 eV, against a bar of 0.35 and 1.76 for predicting no change", "least_change_taken_as_resolved": "0.95 eV"}, "conduction offset": {"bar": "missed, with a mean error in a change of 0.70 eV, against a bar of 0.35 and 1.42 for predicting no change", "least_change_taken_as_resolved": "0.95 eV"}}}, "known_limit": "Our DFT code often warns that a k-mesh, which is shifted off Γ, lacks the crystal's symmetry. For 107 bulk crystals with that warning, the HSE06 gaps were within 0.1 eV of VASP's. Its effect on the slabs is untested.", "warnings": ["Nothing tests how far the two crystals would react in time, or whether this interface could be grown. Other faces, endings or oxygen contents can give very different values."], "caution": "Some of these results are doubtful; see the notes after them.", "substrate": {"formula": "GeO2", "space_group": "P3_121", "lattice_lengths_A": [4.927, 4.927, 5.651], "face": "(10-10)", "cells_in_the_ending": 1, "outer_planes_before_relaxing": "O, Ge at 0.4 Å, O at 0.7 Å, O at 1.7 Å", "on_the_relaxed_bare_face": "each element's outermost atom lies at a depth of 0.0 Å for O and 0.9 Å for Ge", "hse06_gap_eV": 5.43, "r2scan_rvv10_gap_without_spin_orbit_coupling_eV": 4.14, "spin_orbit_coupling_included": true, "bare_ionisation_energy_eV": 9.73, "bare_electron_affinity_eV": 4.29}, "film": {"formula": "CaPdF6", "space_group": "R-3", "lattice_lengths_A": [5.058, 5.058, 14.7], "face": "(01-12)", "cells_in_the_ending": 1, "outer_planes_before_relaxing": "F, F₂ at 1.0 Å, CaPd at 1.7 Å, F₂ at 2.3 Å", "on_the_relaxed_bare_face": "each element's outermost atom lies at a depth of 0.0 Å for F, 1.6 Å for Pd and 1.7 Å for Ca", "note": "The lattice lengths are the unstrained crystal's, and the bare levels the strained film's.", "hse06_gap_eV": 4.43, "r2scan_rvv10_gap_without_spin_orbit_coupling_eV": 2.65, "spin_orbit_coupling_included": true, "bare_ionisation_energy_eV": 10.5, "bare_electron_affinity_eV": 6.07}, "fit": "1 cell of CaPdF₆(01-12) on 1 of GeO₂(10-10), with [2-1-10] along [1-210], in 27.8 Å² and 85 atoms; the film is strained by −0.9% and −2.6% in the plane and +0.6% along its normal", "values": {"valence_offset_eV": -0.7, "conduction_offset_eV": -1.7, "work_of_separation_J_per_m2": 0.3, "shortest_distance_across_A": 1.88, "interface_dipole_eV": 0.08, "alignment": "staggered (type II), with the lower conduction edge in CaPdF₆ and the higher valence edge in GeO₂"}, "standard_errors": {"valence_offset_eV": 0.07, "conduction_offset_eV": 0.07, "interface_dipole_eV": 0.07}, "definitions": {"valence_offset_eV": "The film's valence edge less the substrate's.", "conduction_offset_eV": "The film's conduction edge less the substrate's.", "work_of_separation_J_per_m2": "The energy to part the interface into two relaxed slabs, with the film still strained.", "shortest_distance_across_A": "The shortest distance between an atom of the substrate and one of the film.", "interface_dipole_eV": "How far joining raises the film's levels against the substrate's, from where a common vacuum level puts them.", "standard_errors": "Rough allowances for tied endings, a field in a slab, charge in r²SCAN's bands or a semimetal's gap on the k-mesh. They aren't statistical, and leave out the method's own error."}, "search": ["the learned potential PET-MAD, with D3's dispersion, relaxed 64 placings of 2 pairs of endings, and has a work of separation of 0.34 J/m² for this one", "GeO₂ ends, before relaxing and in one cell of its face, in O, Ge at 0.4 Å, O at 0.7 Å, O at 1.7 Å", "CaPdF₆ ends, before relaxing and in one cell of its face, in F, F₂ at 1.0 Å, CaPd at 1.7 Å, F₂ at 2.3 Å"], "other_endings": null, "bonding": "shortest distance across 1.88 Å (F–Ge, the film's atom first); contacts within 1.17 times their covalent radii and 0.7 Å of both atoms' shortest: F–Ge 3.6 per nm² at 1.88 Å, Ca–O 3.6 per nm² at 2.19 Å", "structure": {"cell_A": [[4.927, 0.0, 0.0], [0.0, 5.651, 0.0], [0.0, 0.0, 53.76]], "symbols": "O O Ge Ge O O O Ge O O O Ge Ge O O O Ge O O O Ge Ge O O O Ge O O O Ge Ge O O O Ge O O O Ge Ge O O O Ge O F F F Ca Pd F F F F F F Ca Pd F F F F F F Ca Pd F F F F F F Ca Pd F F F F F F Ca Pd F F F", "substrate_atoms": 45, "positions_from_the_learned_potential_A": [[1.28, 1.76, 6.86], [1.88, 4.44, 7.26], [3.36, 4.08, 8.0], [1.12, 0.38, 7.74], [4.4, 5.41, 8.11], [3.79, 2.59, 8.69], [1.83, 0.46, 9.42], [2.71, 1.86, 9.91], [1.73, 3.27, 10.28], [3.75, 1.38, 11.22], [4.37, 4.26, 11.58], [1.1, 3.77, 11.83], [3.56, 0.0, 12.28], [1.91, 5.16, 12.51], [1.3, 2.37, 12.86], [4.19, 0.49, 13.83], [0.26, 1.88, 14.18], [4.19, 3.28, 14.53], [1.3, 1.4, 15.5], [1.91, 4.26, 15.85], [3.56, 3.77, 16.09], [1.1, 0.0, 16.54], [4.37, 5.16, 16.78], [3.76, 2.37, 17.13], [1.73, 0.49, 18.1], [2.73, 1.88, 18.45], [1.73, 3.28, 18.8], [3.76, 1.4, 19.77], [4.37, 4.26, 20.12], [1.1, 3.77, 20.35], [3.56, 0.0, 20.81], [1.91, 5.16, 21.05], [1.3, 2.37, 21.4], [4.2, 0.49, 22.35], [0.3, 1.85, 22.74], [4.27, 3.25, 23.17], [1.41, 1.3, 23.96], [2.03, 4.21, 24.62], [3.71, 3.74, 24.75], [1.23, 0.03, 25.15], [4.5, 5.17, 25.35], [3.9, 2.31, 25.75], [1.73, 0.69, 26.67], [2.8, 1.99, 27.09], [2.35, 3.37, 27.92], [0.6, 4.09, 46.9], [3.13, 4.6, 45.91], [4.06, 2.01, 45.94], [2.27, 0.85, 45.14], [4.68, 3.7, 45.27], [0.37, 5.39, 44.61], [1.31, 2.79, 44.64], [3.84, 3.3, 43.56], [2.96, 0.54, 43.08], [0.53, 1.11, 42.1], [1.45, 4.18, 42.05], [4.53, 3.04, 41.41], [2.07, 0.22, 41.41], [2.7, 1.9, 40.78], [3.61, 4.98, 40.73], [1.23, 5.55, 39.72], [0.44, 2.76, 39.32], [2.99, 3.33, 38.31], [3.9, 0.75, 38.26], [2.07, 5.26, 37.63], [4.53, 2.44, 37.63], [0.24, 4.12, 36.99], [1.15, 1.55, 36.94], [3.69, 2.12, 35.93], [2.91, 4.98, 35.53], [0.52, 5.55, 34.52], [1.43, 2.97, 34.47], [4.51, 1.84, 33.89], [2.07, 4.66, 33.84], [2.7, 0.7, 33.2], [3.62, 3.77, 33.16], [1.24, 4.33, 32.14], [0.38, 1.54, 31.75], [2.93, 2.06, 30.73], [3.93, 5.17, 30.6], [2.05, 4.04, 30.01], [4.52, 1.25, 30.07], [0.09, 3.0, 29.5], [1.21, 0.44, 29.42], [3.81, 0.91, 28.22]], "relaxed_positions_A": [[1.28, 1.76, 6.86], [1.88, 4.44, 7.26], [3.36, 4.08, 8.0], [1.12, 0.38, 7.74], [4.4, 5.41, 8.11], [3.79, 2.59, 8.69], [1.83, 0.46, 9.42], [2.71, 1.86, 9.91], [1.73, 3.27, 10.28], [3.75, 1.38, 11.22], [4.37, 4.26, 11.58], [1.1, 3.77, 11.83], [3.56, 0.0, 12.28], [1.91, 5.16, 12.51], [1.3, 2.37, 12.86], [4.19, 0.49, 13.83], [0.26, 1.88, 14.18], [4.19, 3.28, 14.53], [1.3, 1.4, 15.5], [1.91, 4.26, 15.85], [3.56, 3.77, 16.09], [1.1, 0.0, 16.54], [4.37, 5.16, 16.78], [3.76, 2.37, 17.13], [1.73, 0.49, 18.1], [2.73, 1.88, 18.45], [1.73, 3.28, 18.8], [3.76, 1.4, 19.77], [4.37, 4.26, 20.12], [1.1, 3.77, 20.35], [3.56, 0.0, 20.81], [1.91, 5.16, 21.05], [1.3, 2.37, 21.4], [4.19, 0.49, 22.36], [0.3, 1.85, 22.73], [4.28, 3.25, 23.15], [1.4, 1.3, 23.96], [2.02, 4.2, 24.61], [3.7, 3.74, 24.72], [1.21, 0.01, 25.13], [4.49, 5.16, 25.35], [3.9, 2.31, 25.73], [1.72, 0.67, 26.66], [2.78, 2.0, 27.05], [2.32, 3.36, 27.88], [0.6, 4.08, 46.87], [3.12, 4.59, 45.88], [4.06, 1.99, 45.91], [2.27, 0.83, 45.11], [4.68, 3.68, 45.24], [0.37, 5.38, 44.58], [1.31, 2.77, 44.61], [3.84, 3.28, 43.53], [2.95, 0.52, 43.04], [0.53, 1.09, 42.07], [1.45, 4.16, 42.02], [4.53, 3.02, 41.38], [2.07, 0.2, 41.38], [2.7, 1.88, 40.74], [3.61, 4.96, 40.7], [1.23, 5.54, 39.69], [0.44, 2.74, 39.28], [2.98, 3.31, 38.27], [3.89, 0.74, 38.23], [2.07, 5.25, 37.59], [4.53, 2.42, 37.59], [0.24, 4.11, 36.96], [1.15, 1.53, 36.91], [3.69, 2.11, 35.9], [2.91, 4.96, 35.5], [0.52, 5.53, 34.49], [1.43, 2.96, 34.44], [4.51, 1.82, 33.84], [2.07, 4.64, 33.81], [2.69, 0.68, 33.18], [3.62, 3.76, 33.14], [1.25, 4.32, 32.11], [0.35, 1.57, 31.73], [2.9, 2.11, 30.71], [3.9, 5.21, 30.59], [2.04, 4.08, 29.93], [4.49, 1.29, 30.04], [0.07, 3.03, 29.49], [1.17, 0.47, 29.41], [3.78, 0.93, 28.22]], "largest_force_eV_per_A": 0.038}, "notes_on_the_results": {"warnings": ["The slab of GeO₂ carries a field, by which its levels are put 0.46 eV higher at the interface than in its middle. The values are less sure for that.", "Alone, the slab of GeO₂ has states deep in its gap, as a face that isn't fully reconstructed does. Its bare levels, the dipole and the work may therefore be far from a real surface's, and so may the line-up where the crystals hardly bond.", "Alone, the slab of GeO₂ has rearranged, moving an atom of Ge by 1.6 Å. Its bare levels are that slab's, and the work is measured against it.", "The comparison with measurements ranked the pairs of endings by their works of separation less the learned potential's costs of cutting their faces, and wasn't repeated with this ranking."], "why_null": "Values of other_endings that aren't known to be sound are left out."}, "run_times": ["structure search with the learned potential PET-MAD and D3 (85 atoms): 331 s on 16 vCPUs (AMD EPYC).", "r²SCAN+rVV10 potentials and edges of a bulk crystal in our DFT code, 2 runs (8 to 9 atoms): 4 to 11 s each on 16 vCPUs (AMD EPYC, Intel Xeon).", "HSE06 band edges of a bulk crystal in our DFT code, 2 runs (8 to 9 atoms): 9 to 24 s each on 16 vCPUs (AMD EPYC).", "r²SCAN+rVV10 relaxation of a slab in our DFT code, 5 runs (40 to 85 atoms): 20 to 682 s each on 16 vCPUs (AMD EPYC, Intel Xeon).", "r²SCAN+rVV10 single point of a slab in our DFT code, 5 runs (40 to 85 atoms): 13 to 105 s each on 16 vCPUs (AMD EPYC, Intel Xeon).", "r²SCAN+rVV10 single points of two or three slabs that differ in their far faces, for the ranking, in our DFT code (45 to 54 atoms): 182 s on 16 vCPUs (Intel Xeon).", "HSE06 band edges of GeO₂, at listed points and over the zone, in our DFT code (9 atoms): 12 s on 16 vCPUs (Intel Xeon).", "HSE06 band edges of CaPdF₆, at listed points and over the zone, in our DFT code (8 atoms): 17 s on 16 vCPUs (AMD EPYC)."]}